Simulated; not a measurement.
{"material": "C2/c BiVO₄(010) on R-3m Bi₂Te₂S(0001)", "family": "junctions of semiconductors and insulators", "design": {"substrate": "Bi2Te2S", "film": "BiVO4", "fit": 1}, "method": "One abrupt interface between two stoichiometric slabs in vacuum, at 0 K, with the film strained to the substrate. Indices are on the axes of each space group's standard setting. Each crystal was relaxed beforehand in r²SCAN+rVV10 in VASP. The learned potential PET-MAD ranked its faces and endings, and with D3 chose the arrangement, and but for magnetic metals and some other magnets set the film's thinning and inner displacements and each slab's far face, which DFT holds as they are. r²SCAN+rVV10 in our DFT code (PAW, 480 eV, dipole correction) relaxed up to 6 Å on each side of the interface, and the same atoms of each slab alone, for up to three pairs of endings. The values are those of the pair with the highest work of separation less the cost of its two cuts, which is the potential's less what the bare slabs gain in DFT. Band edges are those of the unstrained bulk crystals in HSE06, plus any spin–orbit shift, lined up by the atoms' potentials in each slab's middle, and followed to the interface along any field there. The spin–orbit shifts of Bi₂Te₂S and BiVO₄ are HSE06's own, on that build. They're how far the whole zone's edges move, against the mean potential, when the coupling is turned on.", "check_against_measurements": {"summary": "The valence offsets were compared with published measurements on 103 pairs, whatever face was measured, and the conduction offsets on 40, many of them derived from measured gaps. They were 0.91 and 0.93 eV off (root mean square). Half of the valence offsets were within 0.38 eV, but 19 missed by over 1 eV, and the worst by 3.9 eV. Sorted afterwards, those with a face that is said to be made neutral by a partly filled plane, or with a warning of a field, did no better than predicting no change, and those with a gap of over 6 eV were about 1.2 eV off. The work and the dipole are unchecked. About a fifth of the library was added after this comparison: most of its magnets, ordered alloys and semimetals, every crystal of over 24 atoms, and those with Pr, Nd or a noble gas.", "properties": {"valence offset": {"bar": "missed, with a mean error in a change of 0.92 eV, against a bar of 0.35 and 1.76 for predicting no change", "least_change_taken_as_resolved": "0.95 eV"}, "conduction offset": {"bar": "missed, with a mean error in a change of 0.70 eV, against a bar of 0.35 and 1.42 for predicting no change", "least_change_taken_as_resolved": "0.95 eV"}}}, "known_limit": "Our DFT code often warns that a k-mesh, which is shifted off Γ, lacks the crystal's symmetry. For 107 bulk crystals with that warning, the HSE06 gaps were within 0.1 eV of VASP's. Its effect on the slabs is untested.", "warnings": ["Nothing tests how far the two crystals would react in time, or whether this interface could be grown. Other faces, endings or oxygen contents can give very different values."], "caution": "Some of these results are doubtful; see the notes after them.", "substrate": {"formula": "Bi2Te2S", "space_group": "R-3m", "lattice_lengths_A": [4.259, 4.259, 30.581], "face": "(0001)", "cells_in_the_ending": 1, "outer_planes_before_relaxing": "Te, Bi at 1.8 Å", "on_the_relaxed_bare_face": "each element's outermost atom lies at a depth of 0.0 Å for Te, 1.8 Å for Bi and 3.5 Å for S", "hse06_gap_eV": 0.14, "r2scan_rvv10_gap_without_spin_orbit_coupling_eV": 0.61, "spin_orbit_coupling_included": true, "bare_ionisation_energy_eV": 5.33, "bare_electron_affinity_eV": 5.2}, "film": {"formula": "BiVO4", "space_group": "C2/c", "lattice_lengths_A": [7.231, 11.564, 5.11], "face": "(010)", "cells_in_the_ending": 1, "outer_planes_before_relaxing": "O₂, BiV at 0.9 Å, O₂ at 1.8 Å, O₂ at 2.9 Å", "on_the_relaxed_bare_face": "each element's outermost atom lies at a depth of 0.0 Å for O, 1.0 Å for V and 1.0 Å for Bi", "note": "The lattice lengths are the unstrained crystal's, and the bare levels the strained film's.", "hse06_gap_eV": 3.01, "r2scan_rvv10_gap_without_spin_orbit_coupling_eV": 2.34, "spin_orbit_coupling_included": true, "bare_ionisation_energy_eV": 7.91, "bare_electron_affinity_eV": 4.9}, "fit": "3 cells of BiVO₄(010) on 5 of Bi₂Te₂S(0001), with [102] along [10-10], in 78.6 Å² and 219 atoms; the film is strained by +2.0% and −1.8% in the plane and +0.1% along its normal", "values": {"valence_offset_eV": -2.22, "conduction_offset_eV": 0.65, "work_of_separation_J_per_m2": 0.31, "shortest_distance_across_A": 3.12, "interface_dipole_eV": 0.35, "alignment": "straddling (type I), with the lower conduction edge in Bi₂Te₂S and the higher valence edge in Bi₂Te₂S"}, "standard_errors": {}, "definitions": {"valence_offset_eV": "The film's valence edge less the substrate's.", "conduction_offset_eV": "The film's conduction edge less the substrate's.", "work_of_separation_J_per_m2": "The energy to part the interface into two relaxed slabs, with the film still strained.", "shortest_distance_across_A": "The shortest distance between an atom of the substrate and one of the film.", "interface_dipole_eV": "How far joining raises the film's levels against the substrate's, from where a common vacuum level puts them."}, "search": ["the learned potential PET-MAD, with D3's dispersion, relaxed 32 placings of 2 pairs of endings, and has a work of separation of 0.34 J/m² for this one", "Bi₂Te₂S ends, before relaxing and in one cell of its face, in Te, Bi at 1.8 Å", "BiVO₄ ends, before relaxing and in one cell of its face, in O₂, BiV at 0.9 Å, O₂ at 1.8 Å, O₂ at 2.9 Å"], "other_endings": ["in the same DFT with BiVO₄ ending in another arrangement of the same planes, which ranks 0.07 J/m² behind: valence offset −2.13 eV, conduction offset +0.74 eV, dipole +0.37 eV and work of separation 0.31 J/m², with a bare ionisation energy of 7.83 eV for BiVO₄ and O–Te nearest across (its joined cell's furthest atom, of O, moved 0.30 Å)"], "bonding": "shortest distance across 3.12 Å (O–Te, the film's atom first); contacts within 1.17 times their covalent radii and 0.7 Å of both atoms' shortest: none", "structure": {"cell_A": [[0.0, 7.377, 0.0], [-10.648, -3.689, 0.0], [0.0, 0.0, 67.2]], "symbols": "Te Bi S Bi Te Te Bi S Bi Te Te Bi S Bi Te Te Bi S Bi Te Te Bi S Bi Te Te Bi S Bi Te Te Bi S Bi Te Te Bi S Bi Te Te Bi S Bi Te Te Bi S Bi Te Te Bi S Bi Te Te Bi S Bi Te Te Bi S Bi Te Te Bi S Bi Te Te Bi S Bi Te O O V Bi O O O O Bi V O O O O V Bi O O O O Bi V O O O O V Bi O O O O Bi V O O O O V Bi O O O O Bi V O O O O V Bi O O O O Bi V O O O O V Bi O O O O Bi V O O O O V Bi O O O O Bi V O O O O V Bi O O O O Bi V O O O O V Bi O O O O Bi V O O O O V Bi O O O O Bi V O O O O V Bi O O O O Bi V O O O O V Bi O O O O Bi V O O", "substrate_atoms": 75, "positions_from_the_learned_potential_A": [[-6.38, 3.69, 7.65], [-6.38, 1.24, 9.42], [-8.51, 2.46, 11.17], [-6.39, 3.69, 12.89], [-6.39, 1.23, 14.67], [-8.52, 2.46, 17.85], [-8.52, 0.0, 19.62], [-6.39, 1.23, 21.35], [-8.52, 2.46, 23.08], [-8.52, 0.0, 24.86], [-6.39, 1.23, 28.04], [-8.52, 2.46, 29.82], [-8.53, -0.01, 31.51], [-6.39, 1.21, 33.26], [-8.52, 2.46, 35.05], [-2.12, 3.69, 7.65], [-2.12, 1.24, 9.42], [-4.25, 2.46, 11.17], [-2.13, 3.69, 12.89], [-2.13, 1.23, 14.67], [-4.26, 2.46, 17.85], [-4.26, 0.0, 19.62], [-2.13, 1.23, 21.35], [-4.26, 2.46, 23.08], [-4.26, 0.0, 24.86], [-2.13, 1.23, 28.04], [-4.26, 2.46, 29.82], [-4.27, 0.02, 31.52], [-2.14, 1.21, 33.31], [-4.28, 2.45, 35.0], [-4.25, 0.0, 7.65], [-4.25, 4.92, 9.42], [-6.38, -1.23, 11.17], [-4.26, -0.0, 12.89], [-4.26, 4.92, 14.67], [-6.39, -1.23, 17.85], [-6.39, 3.69, 19.62], [-4.26, 4.92, 21.35], [-6.39, -1.23, 23.08], [-6.39, 3.69, 24.86], [-4.26, 4.92, 28.04], [-6.39, -1.23, 29.82], [-6.42, 3.7, 31.5], [-4.28, 4.9, 33.28], [-6.36, -1.21, 35.02], [-8.51, 0.0, 7.65], [-8.51, -2.45, 9.42], [-10.64, -1.23, 11.17], [-8.52, -0.0, 12.89], [-8.52, -2.46, 14.67], [-0.0, 2.46, 17.85], [-10.65, -3.69, 19.62], [-8.52, -2.46, 21.35], [-0.0, 2.46, 23.08], [-10.65, -3.69, 24.86], [-8.52, -2.46, 28.04], [-10.65, -1.23, 29.82], [-10.63, 3.69, 31.55], [-8.54, -2.48, 33.29], [-0.01, 2.43, 35.07], [-10.64, -3.69, 7.65], [-10.64, 1.24, 9.42], [-2.12, 6.15, 11.17], [-0.0, 7.38, 12.89], [-10.65, 1.23, 14.67], [-2.13, 6.15, 17.85], [-2.13, 3.69, 19.62], [-0.0, 4.92, 21.35], [-2.13, 6.15, 23.08], [-2.13, 3.69, 24.86], [-0.0, 4.92, 28.04], [-2.13, 6.15, 29.82], [-2.12, 3.65, 31.54], [-0.0, 4.89, 33.33], [-2.16, 6.08, 35.05], [-8.73, 2.67, 59.55], [-6.08, 2.15, 59.54], [-7.41, 2.41, 58.58], [-7.43, -1.29, 58.55], [-7.74, 0.86, 57.72], [-7.1, 3.95, 57.71], [-8.82, -1.62, 56.75], [-9.56, 2.75, 56.75], [-9.19, 0.57, 55.87], [-9.19, -3.12, 55.89], [-7.86, 3.86, 54.92], [-10.52, -2.72, 54.92], [-8.76, -0.89, 53.82], [-9.62, 2.03, 53.82], [-7.42, -1.28, 52.85], [-7.42, 2.42, 52.86], [-7.8, 4.64, 51.96], [-10.58, -3.51, 51.96], [-8.8, 2.02, 50.95], [-6.02, 2.8, 50.95], [-9.19, -3.12, 50.04], [-9.19, 0.57, 50.06], [-7.84, 0.18, 49.09], [-6.98, 4.64, 49.09], [-8.76, 2.8, 48.03], [-6.07, 2.03, 48.03], [-7.42, 2.41, 47.06], [-7.42, -1.27, 47.07], [-7.8, 0.95, 46.17], [-7.03, 3.87, 46.17], [-8.8, -1.66, 45.16], [-9.57, 2.8, 45.15], [-9.19, 0.57, 44.25], [-9.19, -3.12, 44.27], [-7.84, 3.87, 43.3], [-10.53, -2.74, 43.3], [-8.75, -0.89, 42.17], [-9.62, 2.02, 42.18], [-7.41, -1.28, 41.22], [-7.41, 2.42, 41.29], [-7.79, 4.6, 40.35], [-10.6, -3.47, 40.35], [-8.83, 2.12, 39.39], [-5.91, 2.72, 39.42], [-9.19, -3.14, 38.57], [-9.19, 0.57, 38.54], [-7.88, 0.27, 37.56], [-6.96, 4.46, 37.58], [-5.18, -1.01, 59.55], [-2.53, 5.84, 59.54], [-3.87, -1.28, 58.58], [-3.88, 2.4, 58.55], [-4.19, 4.55, 57.72], [-3.55, 0.27, 57.71], [-5.27, 2.07, 56.75], [-6.01, -0.93, 56.75], [-5.64, 4.26, 55.87], [-5.64, 0.56, 55.89], [-4.31, 0.17, 54.92], [-6.97, 0.96, 54.92], [-5.21, 2.8, 53.82], [-6.07, -1.66, 53.82], [-3.87, 2.41, 52.85], [-3.87, -1.27, 52.86], [-4.25, 0.95, 51.96], [-7.03, 0.18, 51.96], [-5.25, -1.66, 50.95], [-2.47, 6.49, 50.95], [-5.64, 0.57, 50.04], [-5.64, 4.26, 50.06], [-4.29, 3.87, 49.09], [-3.43, 0.95, 49.09], [-5.21, -0.89, 48.03], [-2.52, 5.72, 48.03], [-3.87, -1.28, 47.06], [-3.87, 2.42, 47.07], [-4.25, 4.64, 46.17], [-3.48, 0.18, 46.17], [-5.25, 2.02, 45.16], [-6.02, -0.89, 45.15], [-5.64, 4.25, 44.25], [-5.64, 0.57, 44.27], [-4.29, 0.18, 43.3], [-6.98, 0.95, 43.3], [-5.19, 2.81, 42.18], [-6.08, -1.67, 42.18], [-3.87, 2.41, 41.21], [-3.86, -1.28, 41.3], [-4.23, 0.89, 40.36], [-7.06, 0.24, 40.36], [-5.36, -1.57, 39.43], [-2.42, 6.39, 39.4], [-5.65, 0.56, 38.59], [-5.64, 4.26, 38.56], [-4.29, 4.07, 37.6], [-3.42, 0.81, 37.57], [-1.63, 2.67, 59.55], [-9.63, -1.54, 59.54], [-0.32, 2.41, 58.58], [-0.33, 6.09, 58.55], [-0.64, 0.86, 57.72], [-10.64, 0.27, 57.71], [-1.72, 5.76, 56.75], [-2.46, 2.75, 56.75], [-2.09, 0.57, 55.87], [-2.09, 4.25, 55.89], [-0.76, 3.86, 54.92], [-3.42, 4.65, 54.92], [-1.66, 6.49, 53.82], [-2.52, 2.03, 53.82], [-0.32, 6.1, 52.85], [-0.32, 2.42, 52.86], [-0.7, 4.64, 51.96], [-3.48, 3.87, 51.96], [-1.7, 2.02, 50.95], [-9.57, -0.89, 50.95], [-2.09, 4.25, 50.04], [-2.09, 0.57, 50.06], [-0.74, 0.18, 49.09], [-10.53, 0.95, 49.09], [-1.66, 2.8, 48.03], [-9.62, -1.66, 48.03], [-0.32, 2.41, 47.06], [-0.32, 6.11, 47.07], [-0.7, 0.95, 46.17], [-10.58, 0.18, 46.17], [-1.7, 5.71, 45.16], [-2.47, 2.8, 45.15], [-2.09, 0.57, 44.25], [-2.09, 4.26, 44.27], [-0.74, 3.87, 43.3], [-3.43, 4.64, 43.3], [-1.65, 6.49, 42.19], [-2.54, 2.02, 42.17], [-0.31, 6.1, 41.23], [-0.31, 2.41, 41.27], [-0.67, 4.6, 40.36], [-3.48, 3.93, 40.36], [-1.78, 2.1, 39.4], [-9.54, -0.98, 39.38], [-2.09, 4.28, 38.58], [-2.09, 0.56, 38.55], [-0.77, 0.29, 37.58], [-10.5, 0.89, 37.57]], "relaxed_positions_A": [[-6.38, 3.69, 7.65], [-6.38, 1.24, 9.42], [-8.51, 2.46, 11.17], [-6.39, 3.69, 12.89], [-6.39, 1.23, 14.67], [-8.52, 2.46, 17.85], [-8.52, 0.0, 19.62], [-6.39, 1.23, 21.35], [-8.52, 2.46, 23.08], [-8.52, 0.0, 24.86], [-6.39, 1.23, 28.04], [-8.52, 2.46, 29.82], [-8.54, -0.02, 31.54], [-6.38, 1.21, 33.23], [-8.51, 2.46, 35.06], [-2.12, 3.69, 7.65], [-2.12, 1.24, 9.42], [-4.25, 2.46, 11.17], [-2.13, 3.69, 12.89], [-2.13, 1.23, 14.67], [-4.26, 2.46, 17.85], [-4.26, 0.0, 19.62], [-2.13, 1.23, 21.35], [-4.26, 2.46, 23.08], [-4.26, 0.0, 24.86], [-2.13, 1.23, 28.04], [-4.26, 2.46, 29.82], [-4.26, 0.02, 31.54], [-2.13, 1.2, 33.28], [-4.28, 2.44, 34.99], [-4.25, 0.0, 7.65], [-4.25, 4.92, 9.42], [-6.38, -1.23, 11.17], [-4.26, 0.0, 12.89], [-4.26, 4.92, 14.67], [-6.39, -1.23, 17.85], [-6.39, 3.69, 19.62], [-4.26, 4.92, 21.35], [-6.39, -1.23, 23.08], [-6.39, 3.69, 24.86], [-4.26, 4.92, 28.04], [-6.39, -1.23, 29.82], [-6.42, 3.7, 31.52], [-4.26, 4.9, 33.26], [-6.35, -1.21, 35.01], [-8.51, 0.0, 7.65], [-8.51, -2.45, 9.42], [-10.64, -1.23, 11.17], [-8.52, 0.0, 12.89], [-8.52, -2.46, 14.67], [0.0, 2.46, 17.85], [-10.65, -3.69, 19.62], [-8.52, -2.46, 21.35], [0.0, 2.46, 23.08], [-10.65, -3.69, 24.86], [-8.52, -2.46, 28.04], [-10.65, -1.23, 29.82], [-10.62, 3.68, 31.57], [-8.53, -2.49, 33.28], [-0.0, 2.42, 35.08], [-10.64, -3.69, 7.65], [-10.64, 1.24, 9.42], [-2.12, 6.15, 11.17], [0.0, 7.38, 12.89], [-10.65, 1.23, 14.67], [-2.13, 6.15, 17.85], [-2.13, 3.69, 19.62], [0.0, 4.92, 21.35], [-2.13, 6.15, 23.08], [-2.13, 3.69, 24.86], [0.0, 4.92, 28.04], [-2.13, 6.15, 29.82], [-2.1, 3.64, 31.56], [0.0, 4.88, 33.32], [-2.16, 6.08, 35.05], [-8.73, 2.68, 59.58], [-6.08, 2.15, 59.57], [-7.41, 2.41, 58.62], [-7.43, -1.28, 58.59], [-7.74, 0.86, 57.75], [-7.09, 3.96, 57.74], [-8.82, -1.62, 56.79], [-9.56, 2.76, 56.78], [-9.19, 0.57, 55.9], [-9.19, -3.12, 55.92], [-7.86, 3.86, 54.95], [-10.52, -2.72, 54.96], [-8.76, -0.89, 53.85], [-9.62, 2.03, 53.85], [-7.41, -1.27, 52.89], [-7.42, 2.42, 52.9], [-7.8, 4.65, 52.0], [-10.58, -3.51, 52.0], [-8.8, 2.03, 50.98], [-6.02, 2.8, 50.98], [-9.19, -3.12, 50.08], [-9.19, 0.57, 50.09], [-7.84, 0.19, 49.12], [-6.98, 4.64, 49.12], [-8.76, 2.8, 48.06], [-6.07, 2.03, 48.06], [-7.41, 2.42, 47.1], [-7.42, -1.27, 47.11], [-7.8, 0.96, 46.21], [-7.03, 3.87, 46.2], [-8.8, -1.66, 45.19], [-9.57, 2.8, 45.19], [-9.19, 0.57, 44.29], [-9.19, -3.12, 44.3], [-7.84, 3.88, 43.33], [-10.53, -2.73, 43.33], [-8.74, -0.88, 42.21], [-9.63, 2.02, 42.22], [-7.41, -1.27, 41.24], [-7.41, 2.42, 41.28], [-7.79, 4.6, 40.39], [-10.59, -3.47, 40.39], [-8.83, 2.14, 39.43], [-5.91, 2.71, 39.47], [-9.19, -3.13, 38.56], [-9.18, 0.58, 38.59], [-7.87, 0.28, 37.62], [-6.97, 4.48, 37.64], [-5.18, -1.01, 59.58], [-2.53, 5.84, 59.57], [-3.86, -1.28, 58.62], [-3.88, 2.41, 58.59], [-4.19, 4.55, 57.75], [-3.54, 0.27, 57.74], [-5.27, 2.07, 56.79], [-6.01, -0.93, 56.78], [-5.64, 4.26, 55.9], [-5.64, 0.57, 55.92], [-4.31, 0.18, 54.95], [-6.97, 0.97, 54.96], [-5.21, 2.8, 53.85], [-6.07, -1.66, 53.85], [-3.86, 2.42, 52.89], [-3.87, -1.27, 52.9], [-4.25, 0.96, 52.0], [-7.03, 0.18, 52.0], [-5.25, -1.66, 50.98], [-2.47, 6.49, 50.98], [-5.64, 0.57, 50.08], [-5.64, 4.26, 50.09], [-4.29, 3.88, 49.12], [-3.43, 0.96, 49.12], [-5.21, -0.89, 48.06], [-2.52, 5.72, 48.06], [-3.86, -1.27, 47.1], [-3.87, 2.42, 47.11], [-4.25, 4.65, 46.21], [-3.48, 0.18, 46.2], [-5.25, 2.03, 45.19], [-6.02, -0.89, 45.19], [-5.64, 4.26, 44.29], [-5.64, 0.57, 44.3], [-4.29, 0.19, 43.33], [-6.98, 0.96, 43.33], [-5.18, 2.81, 42.22], [-6.09, -1.66, 42.22], [-3.86, 2.42, 41.23], [-3.86, -1.27, 41.29], [-4.23, 0.9, 40.39], [-7.06, 0.24, 40.39], [-5.35, -1.55, 39.47], [-2.42, 6.38, 39.45], [-5.64, 0.56, 38.59], [-5.64, 4.27, 38.61], [-4.3, 4.07, 37.65], [-3.42, 0.8, 37.63], [-1.63, 2.68, 59.58], [-9.63, -1.54, 59.57], [-0.31, 2.41, 58.62], [-0.33, 6.1, 58.59], [-0.64, 0.86, 57.75], [-10.64, 0.27, 57.74], [-1.72, 5.76, 56.79], [-2.46, 2.76, 56.78], [-2.09, 0.57, 55.9], [-2.09, 4.26, 55.92], [-0.76, 3.86, 54.95], [-3.42, 4.66, 54.96], [-1.66, 6.49, 53.85], [-2.52, 2.03, 53.85], [-0.32, 6.1, 52.89], [-0.32, 2.42, 52.9], [-0.7, 4.65, 52.0], [-3.48, 3.87, 52.0], [-1.7, 2.03, 50.98], [-9.57, -0.89, 50.98], [-2.09, 4.26, 50.08], [-2.09, 0.57, 50.09], [-0.74, 0.19, 49.12], [-10.53, 0.96, 49.12], [-1.66, 2.8, 48.06], [-9.62, -1.66, 48.06], [-0.32, 2.42, 47.1], [-0.32, 6.11, 47.11], [-0.7, 0.96, 46.21], [-10.58, 0.18, 46.2], [-1.7, 5.72, 45.19], [-2.47, 2.8, 45.19], [-2.09, 0.57, 44.29], [-2.09, 4.26, 44.3], [-0.74, 3.88, 43.33], [-3.43, 4.64, 43.33], [-1.64, 6.5, 42.23], [-2.54, 2.02, 42.21], [-0.31, 6.1, 41.26], [-0.31, 2.41, 41.26], [-0.67, 4.6, 40.39], [-3.48, 3.93, 40.39], [-1.78, 2.12, 39.44], [-9.54, -0.98, 39.43], [-2.08, 4.28, 38.58], [-2.09, 0.56, 38.6], [-0.77, 0.28, 37.64], [-10.5, 0.9, 37.63]], "largest_force_eV_per_A": 0.071}, "notes_on_the_results": {"warnings": ["Spin–orbit coupling may close or invert Bi₂Te₂S's gap, so its edges may be out by a few tenths of an eV.", "The comparison with measurements had no search of the whole zone, and took every spin–orbit shift from r²SCAN, so it doesn't test how the edges of Bi₂Te₂S and BiVO₄ are found here."]}, "run_times": ["structure search with the learned potential PET-MAD and D3 (219 atoms): 576 s on 16 vCPUs (AMD EPYC).", "r²SCAN+rVV10 potentials and edges of a bulk crystal in our DFT code, 2 runs (5 to 12 atoms): 7 to 14 s each on 16 vCPUs (AMD EPYC).", "HSE06 band edges of a bulk crystal in our DFT code, 2 runs (5 to 12 atoms): 14 to 16 s each on 16 vCPUs (AMD EPYC).", "r²SCAN+rVV10 relaxation of a slab in our DFT code, 5 runs (75 to 219 atoms): 35 to 1,589 s each on 16 vCPUs (AMD EPYC, Intel Xeon).", "r²SCAN+rVV10 single point of a slab in our DFT code, 5 runs (75 to 219 atoms): 87 to 617 s each on 16 vCPUs (AMD EPYC, Intel Xeon).", "HSE06 band edges of Bi₂Te₂S, at listed points and over the zone, in our DFT code (5 atoms): 21 s on 16 vCPUs (Intel Xeon).", "HSE06 band edges of Bi₂Te₂S over the zone, without and with spin–orbit coupling, each started from r²SCAN, in our DFT code (5 atoms): 418 s on 16 vCPUs (Intel Xeon).", "HSE06 band edges of BiVO₄, at listed points and over the zone, in our DFT code (12 atoms): 19 s on 16 vCPUs (AMD EPYC).", "HSE06 band edges of BiVO₄ over the zone, without and with spin–orbit coupling, each started from r²SCAN, in our DFT code (12 atoms): 292 s on 16 vCPUs (Intel Xeon)."]}